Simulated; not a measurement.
{"series": "Competing phases: a (110) superlattice of rock-salt MgO and another oxide, with 2 and 2 planes of cations in turn, stress-free", "what_changes": "that oxide", "about": "These values are gathered from the members' own records, and the series may have further members that aren't given here. A pair of members is compared in the methods that have both. The methods disagree on it if two put it in opposite orders, each by more than any stated margin, and it's otherwise too close to tell if one is within that margin. Signs are counted likewise. A percentage is null where the mean size is within the margin. Agreement between methods doesn't show that they're right.", "quantities": [{"quantity": "its energy over the compounds into which it could split, in meV per formula unit", "methods_and_checks": ["DFT in VASP at 0 K, in small ordered cells, from structures that the learned potential PET-MAD proposed. Each functional has its own relaxations, but for HSE06, which is on the r²SCAN+rVV10 structures. For such cells it has no check against measurements."], "members": [{"member": "BeO", "note": "From some starts the learned potential relaxed the rock-salt cell into another structure, which it put about 203 meV per formula unit lower, so that cell is probably only metastable.", "r²SCAN+rVV10": 431.3, "PBEsol": 428.5, "LDA": 456.3, "HSE06": 421.7}, {"member": "CaO", "r²SCAN+rVV10": 194.8, "PBEsol": 161.1, "LDA": 166.7, "HSE06": 192.1}, {"member": "ZnO", "r²SCAN+rVV10": 72.1, "PBEsol": 103.1, "LDA": 98.9, "HSE06": 128.3}], "agreement": {"margin": 1.5, "all methods": {"on_each_member's_sign": {"agree": 3, "disagree": 0}, "on_each_pair's_order": {"agree": 3, "disagree": 0}}, "PBEsol against r²SCAN+rVV10": {"on_each_member's_sign": {"agree": 3, "disagree": 0}, "on_each_pair's_order": {"agree": 3, "disagree": 0}, "mean_difference": -1.83, "mean_absolute_difference_as_percent_of_the_mean_size": 9.7, "mean_absolute_difference_in_changes_between_members_as_percent_of_their_mean_size": 18.0}, "LDA against r²SCAN+rVV10": {"on_each_member's_sign": {"agree": 3, "disagree": 0}, "on_each_pair's_order": {"agree": 3, "disagree": 0}, "mean_difference": 7.9, "mean_absolute_difference_as_percent_of_the_mean_size": 11.4, "mean_absolute_difference_in_changes_between_members_as_percent_of_their_mean_size": 15.3}, "HSE06 against r²SCAN+rVV10": {"on_each_member's_sign": {"agree": 3, "disagree": 0}, "on_each_pair's_order": {"agree": 3, "disagree": 0}, "mean_difference": 14.6, "mean_absolute_difference_as_percent_of_the_mean_size": 9.8, "mean_absolute_difference_in_changes_between_members_as_percent_of_their_mean_size": 18.3}}}]}